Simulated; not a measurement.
{"series": "Clusters of 5 atoms on α-cristobalite SiO₂(101) with 4.9 NH₂ per nm²", "what_changes": "the metal", "about": "These values are gathered from the members' own records, and the series may have further members that aren't given here. A pair of members is compared in the methods that have both. The methods disagree on it if two put it in opposite orders, each by more than any stated margin, and it's otherwise too close to tell if one is within that margin. Signs are counted likewise. A percentage is null where the mean size is within the margin. Agreement between methods doesn't show that they're right.", "quantities": [{"quantity": "binding per atom, against lone adatoms, in eV", "methods_and_checks": ["Slab DFT in our DFT code, on the lowest flat and heaped clusters that a search with learned potentials and DFT found. Each semilocal method relaxed those, and any hybrid's or VASP's values are single points. A positive binding is a gain. One that breaks or much stretches a bond of the slab counts as reacted, and is used only where no other was found, or where most clusters react. A cluster is heaped if an atom sits on top of others, or stands over 1.2 Å above one and clearly further from the slab, so an upright one counts. Any other is called flat, and can be tilted, puckered or even three-dimensional. Either may be a saddle. This method missed our own marks against measurements. In r²SCAN+rVV10, dimers' binding on metals had a median error of 47% (0.09 eV; always guessing the measured median gives 34%), too strong in 6 of 14, with the right sign in 10 of 11 changes over 0.1 eV. Lone atoms' binding, nearly all on metals, had a median error of 26% (0.53 eV; always guessing the measured median gives 15%), too strong in 21 of 26, with the right sign in 48 of 62 changes over 0.1 eV. Whether the flat cluster of six is the lower gave the observed wetting in 50 of 59 pairs, and wrongly said 'wets' in 9 and 'does not wet' in 0, while guessing that metals alone are wetted gets 50. No nitride, silica or passivated face was among these. The search can miss a form's lowest cluster, and the slab, its mesh or a sheet's cell can be too small. A search of twice the effort from another seed, on 25 random pairs whose surface mostly stays intact, ended over 0.1 eV lower for 8 of 129 structures and as much higher for 1 (by at most 1.2 eV, or 11% of that one's binding against free atoms). It found 6 forms that the first hadn't, and missed 3. With a denser mesh (and a metal one layer thicker) or a wider sheet, the binding per atom of 12 clusters of four against free atoms moved by at most 0.09 eV (2%). Heaped less flat moved by at most 0.11 eV (10% of its mean size), but for one case whose new search missed the lowest heap, by 2.0 eV."], "members": [{"member": "Co", "note": "Its own record lists doubts.", "r²SCAN+rVV10": 1.04, "PBEsol": 0.98, "rev-vdW-DF2": 0.99}, {"member": "Cu", "note": "Its flat form's atoms differ in height by 0.9 Å, so that form isn't a level layer. Its own record lists doubts.", "r²SCAN+rVV10": 1.34, "PBEsol": 1.33, "rev-vdW-DF2": 1.29}, {"member": "Ir", "note": "A reacted structure lies 0.9 eV lower in r²SCAN+rVV10. Its own record lists doubts.", "r²SCAN+rVV10": 1.28, "PBEsol": 1.24, "rev-vdW-DF2": 1.33}, {"member": "Mo", "note": "A reacted structure lies 0.4 eV lower in r²SCAN+rVV10. Its own record lists doubts.", "r²SCAN+rVV10": 2.29, "PBEsol": 3.56, "rev-vdW-DF2": 3.23}, {"member": "Rh", "note": "Its flat form's atoms differ in height by 1.4 Å, so that form isn't a level layer. Its own record lists doubts.", "r²SCAN+rVV10": 0.92, "PBEsol": 1.03, "rev-vdW-DF2": 1.08}, {"member": "Ru", "note": "Its flat form's atoms differ in height by 1.5 Å, so that form isn't a level layer. Its heaped form reaches 1.0 Å deeper than the flat one, into the surface or a hollow of it, and so isn't a mound on top. Its own record lists doubts.", "r²SCAN+rVV10": 1.75, "PBEsol": 1.57, "rev-vdW-DF2": 1.72}, {"member": "W", "note": "A reacted structure lies 1.7 eV lower in r²SCAN+rVV10. Its own record lists doubts.", "r²SCAN+rVV10": 3.62, "PBEsol": 4.18, "rev-vdW-DF2": 3.97}], "agreement": {"margin": 0.04, "all methods": {"on_each_member's_sign": {"agree": 7, "disagree": 0}, "on_each_pair's_order": {"agree": 19, "disagree": 1, "too_close_to_tell": 1}}, "PBEsol against r²SCAN+rVV10": {"on_each_member's_sign": {"agree": 7, "disagree": 0}, "on_each_pair's_order": {"agree": 20, "disagree": 1}, "mean_difference": 0.236, "mean_absolute_difference_as_percent_of_the_mean_size": 18.2, "mean_absolute_difference_in_changes_between_members_as_percent_of_their_mean_size": 51.9}, "rev-vdW-DF2 against r²SCAN+rVV10": {"on_each_member's_sign": {"agree": 7, "disagree": 0}, "on_each_pair's_order": {"agree": 19, "disagree": 1, "too_close_to_tell": 1}, "mean_difference": 0.196, "mean_absolute_difference_as_percent_of_the_mean_size": 13.3, "mean_absolute_difference_in_changes_between_members_as_percent_of_their_mean_size": 35.8}}}, {"quantity": "energy per atom over the bulk metal, in eV", "methods_and_checks": ["Slab DFT in our DFT code, on the lowest flat and heaped clusters that a search with learned potentials and DFT found. Each semilocal method relaxed those, and any hybrid's or VASP's values are single points. A positive binding is a gain. One that breaks or much stretches a bond of the slab counts as reacted, and is used only where no other was found, or where most clusters react. A cluster is heaped if an atom sits on top of others, or stands over 1.2 Å above one and clearly further from the slab, so an upright one counts. Any other is called flat, and can be tilted, puckered or even three-dimensional. Either may be a saddle. This method missed our own marks against measurements. In r²SCAN+rVV10, dimers' binding on metals had a median error of 47% (0.09 eV; always guessing the measured median gives 34%), too strong in 6 of 14, with the right sign in 10 of 11 changes over 0.1 eV. Lone atoms' binding, nearly all on metals, had a median error of 26% (0.53 eV; always guessing the measured median gives 15%), too strong in 21 of 26, with the right sign in 48 of 62 changes over 0.1 eV. Whether the flat cluster of six is the lower gave the observed wetting in 50 of 59 pairs, and wrongly said 'wets' in 9 and 'does not wet' in 0, while guessing that metals alone are wetted gets 50. No nitride, silica or passivated face was among these. The search can miss a form's lowest cluster, and the slab, its mesh or a sheet's cell can be too small. A search of twice the effort from another seed, on 25 random pairs whose surface mostly stays intact, ended over 0.1 eV lower for 8 of 129 structures and as much higher for 1 (by at most 1.2 eV, or 11% of that one's binding against free atoms). It found 6 forms that the first hadn't, and missed 3. With a denser mesh (and a metal one layer thicker) or a wider sheet, the binding per atom of 12 clusters of four against free atoms moved by at most 0.09 eV (2%). Heaped less flat moved by at most 0.11 eV (10% of its mean size), but for one case whose new search missed the lowest heap, by 2.0 eV."], "members": [{"member": "Co", "note": "Its own record lists doubts.", "r²SCAN+rVV10": 2.33, "PBEsol": 2.53, "rev-vdW-DF2": 2.34}, {"member": "Cu", "note": "Its flat form's atoms differ in height by 0.9 Å, so that form isn't a level layer. Its own record lists doubts.", "r²SCAN+rVV10": 1.73, "PBEsol": 1.69, "rev-vdW-DF2": 1.53}, {"member": "Ir", "note": "A reacted structure lies 0.9 eV lower in r²SCAN+rVV10. Its own record lists doubts.", "r²SCAN+rVV10": 3.26, "PBEsol": 3.34, "rev-vdW-DF2": 3.16}, {"member": "Mo", "note": "A reacted structure lies 0.4 eV lower in r²SCAN+rVV10. Its own record lists doubts.", "r²SCAN+rVV10": 3.16, "PBEsol": 3.15, "rev-vdW-DF2": 3.02}, {"member": "Rh", "note": "Its flat form's atoms differ in height by 1.4 Å, so that form isn't a level layer. Its own record lists doubts.", "r²SCAN+rVV10": 2.63, "PBEsol": 2.66, "rev-vdW-DF2": 2.56}, {"member": "Ru", "note": "Its flat form's atoms differ in height by 1.5 Å, so that form isn't a level layer. Its heaped form reaches 1.0 Å deeper than the flat one, into the surface or a hollow of it, and so isn't a mound on top. Its own record lists doubts.", "r²SCAN+rVV10": 3.09, "PBEsol": 3.08, "rev-vdW-DF2": 3.01}, {"member": "W", "note": "A reacted structure lies 1.7 eV lower in r²SCAN+rVV10. Its own record lists doubts.", "r²SCAN+rVV10": 3.8, "PBEsol": 3.7, "rev-vdW-DF2": 3.53}], "agreement": {"margin": 0.04, "all methods": {"on_each_member's_sign": {"agree": 7, "disagree": 0}, "on_each_pair's_order": {"agree": 20, "disagree": 0, "too_close_to_tell": 1}}, "PBEsol against r²SCAN+rVV10": {"on_each_member's_sign": {"agree": 7, "disagree": 0}, "on_each_pair's_order": {"agree": 21, "disagree": 0}, "mean_difference": 0.0214, "mean_absolute_difference_as_percent_of_the_mean_size": 2.3, "mean_absolute_difference_in_changes_between_members_as_percent_of_their_mean_size": 13.7}, "rev-vdW-DF2 against r²SCAN+rVV10": {"on_each_member's_sign": {"agree": 7, "disagree": 0}, "on_each_pair's_order": {"agree": 20, "disagree": 0, "too_close_to_tell": 1}, "mean_difference": -0.121, "mean_absolute_difference_as_percent_of_the_mean_size": 4.3, "mean_absolute_difference_in_changes_between_members_as_percent_of_their_mean_size": 13.5}}}, {"quantity": "heaped less flat, for the whole cluster (positive if flat is lower), in eV", "methods_and_checks": ["Slab DFT in our DFT code, on the lowest flat and heaped clusters that a search with learned potentials and DFT found. Each semilocal method relaxed those, and any hybrid's or VASP's values are single points. A positive binding is a gain. One that breaks or much stretches a bond of the slab counts as reacted, and is used only where no other was found, or where most clusters react. A cluster is heaped if an atom sits on top of others, or stands over 1.2 Å above one and clearly further from the slab, so an upright one counts. Any other is called flat, and can be tilted, puckered or even three-dimensional. Either may be a saddle. This method missed our own marks against measurements. In r²SCAN+rVV10, dimers' binding on metals had a median error of 47% (0.09 eV; always guessing the measured median gives 34%), too strong in 6 of 14, with the right sign in 10 of 11 changes over 0.1 eV. Lone atoms' binding, nearly all on metals, had a median error of 26% (0.53 eV; always guessing the measured median gives 15%), too strong in 21 of 26, with the right sign in 48 of 62 changes over 0.1 eV. Whether the flat cluster of six is the lower gave the observed wetting in 50 of 59 pairs, and wrongly said 'wets' in 9 and 'does not wet' in 0, while guessing that metals alone are wetted gets 50. No nitride, silica or passivated face was among these. The search can miss a form's lowest cluster, and the slab, its mesh or a sheet's cell can be too small. A search of twice the effort from another seed, on 25 random pairs whose surface mostly stays intact, ended over 0.1 eV lower for 8 of 129 structures and as much higher for 1 (by at most 1.2 eV, or 11% of that one's binding against free atoms). It found 6 forms that the first hadn't, and missed 3. With a denser mesh (and a metal one layer thicker) or a wider sheet, the binding per atom of 12 clusters of four against free atoms moved by at most 0.09 eV (2%). Heaped less flat moved by at most 0.11 eV (10% of its mean size), but for one case whose new search missed the lowest heap, by 2.0 eV."], "members": [{"member": "Cu", "note": "Its flat form's atoms differ in height by 0.9 Å, so that form isn't a level layer. Its own record lists doubts.", "r²SCAN+rVV10": -0.58, "PBEsol": -0.54, "rev-vdW-DF2": -0.23}, {"member": "Ir", "note": "A reacted structure lies 0.9 eV lower in r²SCAN+rVV10. Its own record lists doubts.", "r²SCAN+rVV10": -0.49, "PBEsol": -0.24, "rev-vdW-DF2": -0.25}, {"member": "Mo", "note": "A reacted structure lies 0.4 eV lower in r²SCAN+rVV10. Its own record lists doubts.", "r²SCAN+rVV10": -1.75, "PBEsol": -1.57, "rev-vdW-DF2": -1.5}, {"member": "Rh", "note": "Its flat form's atoms differ in height by 1.4 Å, so that form isn't a level layer. Its own record lists doubts.", "r²SCAN+rVV10": -0.91, "PBEsol": -1.0, "rev-vdW-DF2": -0.88}, {"member": "Ru", "note": "Its flat form's atoms differ in height by 1.5 Å, so that form isn't a level layer. Its heaped form reaches 1.0 Å deeper than the flat one, into the surface or a hollow of it, and so isn't a mound on top. Its own record lists doubts.", "r²SCAN+rVV10": -1.92, "PBEsol": -2.39, "rev-vdW-DF2": -2.1}, {"member": "W", "note": "A reacted structure lies 1.7 eV lower in r²SCAN+rVV10. Its own record lists doubts.", "r²SCAN+rVV10": -3.79}], "agreement": {"margin": 0.05, "all methods": {"on_each_member's_sign": {"agree": 5, "disagree": 0}, "on_each_pair's_order": {"agree": 9, "disagree": 0, "too_close_to_tell": 1}}, "PBEsol against r²SCAN+rVV10": {"on_each_member's_sign": {"agree": 5, "disagree": 0}, "on_each_pair's_order": {"agree": 10, "disagree": 0}, "mean_difference": -0.018, "mean_absolute_difference_as_percent_of_the_mean_size": 18.2, "mean_absolute_difference_in_changes_between_members_as_percent_of_their_mean_size": 42.4}, "rev-vdW-DF2 against r²SCAN+rVV10": {"on_each_member's_sign": {"agree": 5, "disagree": 0}, "on_each_pair's_order": {"agree": 9, "disagree": 0, "too_close_to_tell": 1}, "mean_difference": 0.138, "mean_absolute_difference_as_percent_of_the_mean_size": 18.6, "mean_absolute_difference_in_changes_between_members_as_percent_of_their_mean_size": 31.8}}}]}